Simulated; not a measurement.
{"material": "amorphous Ge₂₅Si₆Se₆₉", "family": "chalcogenide glasses", "design": {"Ge": 25, "As": 0, "Sb": 0, "Si": 6, "Ga": 0, "chalcogens": {"Se": 100}}, "nominal_atomic_percent": {"Ge": 25, "Si": 6, "Se": 69.0}, "method": "One small cell of this glass, which a learned potential quenched from the melt. r²SCAN-D3 in the DFT code relaxed the atoms without spin, in a cell whose volume the potential had set, and HSE06 was run on the result. A gap lies between a cell's highest filled and lowest empty levels at Γ. The gap without tail states leaves about four orbitals per hundred atoms out of each band. The formation energy is from the elements' crystals, with no correction. The quench is many orders of magnitude faster than any real melt's, and the glass has no hydrogen or pores, so a deposited film may be denser or lighter. This composition may crystallise or unmix when it is really melted. In tests r²SCAN-D3 lowered the potential's resting cells by 20 to 75 meV/atom, so the potential's structures are approximate.", "check_against_measurements": "None of these values has been checked against measurements.", "atoms_in_the_cell": {"Ge": 20, "Se": 55, "Si": 5}, "shows_crystalline_order": false, "formation_energy_ev_per_atom": -0.233, "r2scan_gap_ev": 1.556, "r2scan_gap_without_tail_states_ev": 1.999, "hse06_gap_ev": 2.096, "hse06_gap_without_tail_states_ev": 2.622, "relaxation": {"converged": true, "steps": 13, "energy_change_ev": -0.935, "largest_force_left_ev_per_angstrom": 0.044}, "structure_from_the_learned_potential": {"cubic_cell_side_angstrom": 13.833, "positions_angstrom": {"Ge": [[2.012, 9.407, 8.078], [3.262, 2.601, 5.226], [1.878, 0.344, 2.664], [0.441, 9.039, 4.879], [11.879, 5.366, 2.03], [6.235, 2.842, 9.282], [5.395, 6.077, 0.323], [11.235, 11.26, 12.708], [5.902, 8.606, 1.977], [10.237, 3.989, 4.334], [11.41, 3.91, 7.669], [0.913, 11.988, 9.377], [8.594, 10.706, 10.448], [0.822, 3.135, 2.602], [8.034, 4.845, 6.92], [13.274, 4.516, 10.029], [11.849, 10.779, 5.114], [4.788, 13.281, 5.317], [13.464, 0.116, 11.401], [12.239, 9.049, 1.796]], "Se": [[2.982, 2.217, 7.691], [2.905, 2.292, 1.797], [1.357, 3.408, 10.898], [10.067, 5.864, 7.56], [2.374, 12.19, 1.502], [6.359, 6.349, 7.748], [5.547, 9.71, 7.351], [5.598, 0.781, 10.257], [7.386, 8.642, 10.407], [10.74, 10.497, 3.024], [7.004, 8.344, 4.083], [7.713, 11.83, 5.074], [0.512, 8.229, 2.664], [10.923, 10.285, 10.55], [13.659, 9.972, 8.773], [9.245, 9.025, 7.195], [7.237, 7.539, 0.321], [2.911, 11.63, 8.177], [7.801, 2.545, 7.568], [3.066, 7.903, 9.628], [4.388, 5.665, 12.061], [6.125, 3.884, 0.798], [11.863, 5.738, 4.367], [12.2, 8.575, 5.928], [2.085, 8.748, 11.585], [0.293, 11.414, 4.86], [2.28, 0.202, 5.052], [10.945, 7.238, 0.89], [0.168, 4.849, 1.102], [7.916, 12.266, 8.777], [10.896, 12.306, 6.655], [1.146, 3.883, 4.813], [7.432, 3.899, 11.051], [13.618, 4.781, 7.695], [11.334, 3.121, 9.914], [4.413, 1.805, 12.036], [11.363, 13.635, 12.46], [0.88, 6.902, 12.423], [4.06, 10.796, 4.503], [7.992, 4.732, 4.555], [1.212, 12.204, 11.722], [10.476, 3.443, 2.037], [13.115, 10.308, 13.789], [5.77, 10.814, 1.102], [2.234, 8.125, 6.085], [10.991, 2.361, 5.913], [3.963, 7.232, 1.817], [9.242, 10.856, 0.121], [5.405, 0.032, 3.042], [13.494, 0.128, 9.013], [4.27, 3.982, 8.498], [12.86, 6.688, 10.991], [7.852, 11.902, 12.357], [0.313, 2.102, 12.54], [13.465, 1.057, 2.541]], "Si": [[6.19, 10.13, 5.201], [4.403, 11.926, 2.503], [7.262, 8.421, 8.143], [8.888, 11.282, 6.975], [5.61, 3.748, 12.411]]}}, "structure_relaxed_by_dft": {"cubic_cell_side_angstrom": 13.833, "positions_angstrom": {"Ge": [[2.103, 9.494, 8.106], [3.334, 2.81, 5.193], [1.956, 0.483, 2.557], [0.541, 9.03, 4.903], [11.894, 5.394, 1.932], [5.911, 2.913, 9.226], [5.426, 5.749, 0.676], [11.2, 11.337, 12.978], [5.829, 8.41, 2.181], [10.228, 4.096, 4.178], [11.467, 3.925, 7.494], [0.934, 12.05, 9.441], [8.692, 10.545, 10.604], [0.934, 3.24, 2.477], [7.928, 4.828, 6.795], [13.343, 4.494, 9.839], [11.902, 10.6, 5.135], [4.87, 13.707, 5.151], [13.404, 0.184, 11.4], [12.265, 8.982, 1.853]], "Se": [[2.781, 2.308, 7.572], [3.021, 2.398, 1.654], [1.345, 3.326, 10.83], [9.947, 5.747, 7.574], [2.474, 12.25, 1.542], [6.274, 6.427, 7.454], [5.65, 9.901, 7.445], [5.437, 0.77, 10.141], [7.475, 8.486, 10.303], [10.602, 10.035, 3.219], [7.092, 8.533, 4.178], [7.804, 12.023, 5.22], [0.455, 8.046, 2.744], [10.948, 9.987, 11.019], [13.737, 10.024, 8.774], [9.244, 8.984, 7.029], [7.16, 7.366, 0.54], [2.985, 11.728, 8.282], [7.403, 2.583, 7.419], [3.203, 7.985, 9.612], [4.004, 5.28, 12.681], [6.464, 3.615, 0.767], [11.722, 5.926, 4.225], [12.436, 8.513, 6.135], [2.043, 8.681, 11.528], [0.249, 11.381, 4.679], [2.387, 0.389, 4.925], [11.157, 7.257, 0.641], [0.153, 4.874, 0.966], [8.283, 12.226, 8.956], [11.047, 12.161, 6.678], [1.195, 4.013, 4.646], [7.116, 3.973, 10.976], [13.554, 5.038, 7.522], [11.479, 2.986, 9.67], [4.281, 1.648, 12.002], [11.336, 13.654, 12.52], [0.805, 6.857, 12.272], [4.203, 11.131, 4.58], [7.942, 4.664, 4.42], [1.24, 12.374, 11.779], [10.471, 3.479, 1.897], [13.127, 10.542, 0.276], [5.397, 10.431, 1.01], [2.437, 8.271, 6.056], [10.951, 2.425, 5.734], [4.156, 6.724, 2.436], [9.16, 11.078, 0.368], [5.681, 0.041, 2.767], [13.427, 0.126, 9.023], [3.918, 4.079, 8.6], [12.682, 6.466, 11.049], [7.841, 11.836, 12.408], [13.814, 2.293, 12.424], [13.544, 1.149, 2.347]], "Si": [[6.269, 10.328, 5.287], [4.545, 11.987, 2.426], [7.278, 8.406, 8.051], [8.999, 11.265, 7.029], [5.501, 3.547, 12.512]]}}, "run_times": ["a learned potential's quench at 0.5 K/ps in LAMMPS, 4 melts to a run, 4 runs (400 atoms): 5,611 to 8,355 s each on 4 vCPUs (AMD EPYC).", "a learned potential's quench of 6 small cells in LAMMPS (80 atoms): 217 s on 4 vCPUs (AMD EPYC).", "r²SCAN-D3 relaxation, 6 runs (79 to 81 atoms): 85 to 638 s each on 16 vCPUs (AMD EPYC, Intel Xeon).", "r²SCAN-D3 single point, 6 runs (79 to 81 atoms): 10 to 27 s each on 16 vCPUs (AMD EPYC, Intel Xeon).", "HSE06 single point, 6 runs (79 to 81 atoms): 30 to 48 s each on 16 vCPUs (AMD EPYC, Intel Xeon)."]}